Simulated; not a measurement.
{"property": "segregation of a dopant, solute or vacancy to a planar fault", "host": "Si", "host_structure": "diamond-cubic", "fault": "extrinsic stacking fault on (1 1 1)", "guest": "C on a site of Si, neutral", "series": ["Guests on sites of Si at the extrinsic stacking fault on (1 1 1) in diamond-cubic Si"], "definition": "A segregation energy is that of the cell with the guest at a site, less that with it at the reference, 14.5 Å from the fault's middle. A negative one means that the fault binds the guest. The record is for this charge alone, which needn't be the stable one.", "method": "r²SCAN in VASP 6.6.1, with plane waves and PAW, in a fixed periodic cell of 240 sites, in which the faults lie 31 Å apart and the guest 13.3 Å from its images. The learned potential PET-MAD, which knows no charge, relaxed 24 starts, with the guest or its neighbours pushed off each site. r²SCAN relaxed every atom, from each ideal site, shaken and without symmetry. It took the PAW files Si and C, and our own optimiser moved the atoms. Any Bader charges are critic2's, on VASP's grid, and any moments are within the PAW spheres. The plane waves had a cutoff of 500 eV, with Gaussian smearing of 0.01 eV, and energies are taken to zero width. The k-mesh was 2×2×1, shifted off Γ. Each final structure was run with and without spin, unless it had closed shells and a gap of over 0.4 eV, and the lower state kept. HSE06 and PBEsol repeated the main sites as single points on r²SCAN's structures, at 500 and 500 eV. The structures were scaled by 0.999 for PBEsol, which brings the pure host to that functional's own volume. HSE06 began from r²SCAN's spin, at the one k-point (¼, ¼, ¼) and with a coarser grid for the orbitals, and its energies add r²SCAN's change from those to its own mesh and grid. There is no spin–orbit coupling, and no vibration or temperature. Neighbours are listed out to 2.87 Å, or to 1.22 times the nearest one's distance if that is more. The clean fault's and the perfect crystal's values are from smaller cells, with their own meshes and cutoffs.", "known_errors": "No segregation energy has been checked against a measurement. Wider or longer cells moved ten guests' energies by 0.003 eV (3%) on average, and at most by 0.019. A search with about three times the starts, and harder shakes, changed one of 32 cases drawn at random by over 0.01 eV: an interstitial H, by 0.08. None of those guests had a lone pair. Any checks and tests that are quoted were made in another program, our DFT code, on like cells. On 33 cases in semiconductors, the two programs' segregation energies differed on average by 0.005 eV (2%) in r²SCAN and 0.004 (2%) in HSE06, and at most by 0.04 of 1.5 eV.", "segregation_energy_on_the_site_nearest_the_fault's_middle_eV": {"r2SCAN": 0.024, "HSE06": 0.018, "PBEsol": 0.019}, "agreement": "The methods agree on the sign. They span 0.006, or 30% of their mean size.", "lowest_site_near_the_fault": {"height_ang": -5.13, "segregation_energy_eV": {"r2SCAN": 0.004, "HSE06": 0.0, "PBEsol": 0.0}}, "sites": [{"height_ang": -1.18, "segregation_energy_eV": {"r2SCAN": 0.024, "HSE06": 0.018, "PBEsol": 0.019}, "r2SCAN": {"without_the_guest": {"stacking": "cubic", "neighbours_ang": "4 Si at 2.355"}, "neighbours_ang": "1 Si at 2.010, 3 Si at 2.016", "move_off_the_site_ang": 0.0, "bader_charge_e": -2.4, "gap_on_a_mesh_that_misses_the_band_edges_eV": 0.96}}, {"height_ang": -1.96, "segregation_energy_eV": {"r2SCAN": 0.052, "HSE06": 0.04, "PBEsol": 0.036}, "r2SCAN": {"without_the_guest": {"stacking": "hexagonal", "neighbours_ang": "3 Si at 2.356, 1 Si at 2.374"}, "neighbours_ang": "3 Si at 2.013, 1 Si at 2.035", "move_off_the_site_ang": 0.01, "bader_charge_e": -2.3, "gap_on_a_mesh_that_misses_the_band_edges_eV": 0.98}}, {"height_ang": -4.34, "segregation_energy_eV": {"r2SCAN": 0.057}, "r2SCAN": {"without_the_guest": {"stacking": "hexagonal", "neighbours_ang": "3 Si at 2.357, 1 Si at 2.374"}, "neighbours_ang": "3 Si at 2.015, 1 Si at 2.034", "move_off_the_site_ang": 0.01, "bader_charge_e": -2.3, "gap_on_a_mesh_that_misses_the_band_edges_eV": 0.96}}, {"height_ang": -5.13, "segregation_energy_eV": {"r2SCAN": 0.004, "HSE06": 0.0, "PBEsol": 0.0}, "r2SCAN": {"without_the_guest": {"stacking": "cubic", "neighbours_ang": "4 Si at 2.356"}, "neighbours_ang": "1 Si at 2.010, 3 Si at 2.016", "move_off_the_site_ang": 0.0, "bader_charge_e": -2.4, "gap_on_a_mesh_that_misses_the_band_edges_eV": 0.96}}, {"height_ang": -13.76, "segregation_energy_eV": {"r2SCAN": 0.0}, "r2SCAN": {"without_the_guest": {"stacking": "cubic", "neighbours_ang": "4 Si at 2.355"}, "neighbours_ang": "1 Si at 2.012, 3 Si at 2.019", "move_off_the_site_ang": 0.0, "bader_charge_e": -2.4, "gap_on_a_mesh_that_misses_the_band_edges_eV": 0.95}}, {"height_ang": 14.54, "role": "the reference", "stands_at_eV": 0.0, "r2SCAN": {"without_the_guest": {"stacking": "cubic", "neighbours_ang": "4 Si at 2.355"}, "neighbours_ang": "1 Si at 2.011, 3 Si at 2.018", "move_off_the_site_ang": 0.0, "bader_charge_e": -2.4, "gap_on_a_mesh_that_misses_the_band_edges_eV": 0.95}}], "change_in_the_fault's_energy_for_each_percent_of_those_sites_mJ_per_m2": {"about": "It's an estimate for dilute guests spread at random, with no segregation. One part sums the energies on the 8 atomic planes of Si nearest the fault, and is uncertain by about 0.5, from the reference alone. The other is from the fault's own stress, as each per cent changes the lattice by −0.409%, taken as alike along all axes.", "r2SCAN": -2.0, "its_parts": {"from_the_sites": 3.4, "from_the_lattice": -5.4}}, "relaxation_volume_at_the_reference_from_the_cell's_pressure_r2SCAN_ang3": -24.7, "clean_fault_r2SCAN": {"energy_mJ_per_m2": 42.3, "expansion_along_the_normal_ang": 0.036, "volume_for_each_site_ang3": 20.15}, "perfect_crystal_r2SCAN": {"space_group": "Fd-3m (227)", "unstrained_cell_to_which_the_indices_refer": {"a_ang": 5.44, "b_ang": 5.44, "c_ang": 5.44, "alpha": 90.0, "beta": 90.0, "gamma": 90.0}, "bulk_modulus_at_fixed_shape_and_sites_GPa": 98, "unstrained_gap_on_its_own_denser_mesh_eV": 0.78}, "structures_r2SCAN": {"about": "The atoms are those nearest the guest, in Å from it, with z along the fault's normal.", "cell_ang": [[11.54, -6.663, 0.0], [0.0, 13.325, 0.0], [0.0, 0.0, 31.444]], "at_a_height_of_-1.18_ang": ["C 0.000 0.000 0.000", "Si 0.001 0.001 2.010", "Si -1.645 -0.949 -0.674", "Si 1.646 -0.949 -0.675", "Si 0.001 1.900 -0.674", "Si 0.001 -2.166 3.045", "Si -1.876 1.085 3.045", "Si 1.878 1.085 3.044", "Si -1.865 -3.250 0.002", "Si 1.867 -3.250 0.002", "Si -3.748 0.010 0.002", "Si -1.881 3.242 0.002", "Si 1.883 3.242 0.002", "Si 3.749 0.010 0.002", "Si -1.869 -1.079 -3.079", "Si 0.001 2.159 -3.079", "Si 1.870 -1.079 -3.079", "Si 0.000 0.000 -3.989"], "at_the_reference": ["C 0.000 0.000 0.000", "Si 0.000 -0.001 2.011", "Si 1.648 0.951 -0.670", "Si -0.001 -1.904 -0.670", "Si -1.649 0.951 -0.671", "Si 0.000 2.166 3.046", "Si -1.877 -1.084 3.045", "Si 1.877 -1.084 3.046", "Si 1.866 1.077 -3.055", "Si -0.001 -2.156 -3.055", "Si -1.868 1.078 -3.055", "Si 1.867 3.252 0.003", "Si 3.750 -0.009 0.003", "Si -1.868 3.252 0.003", "Si -1.883 -3.244 0.003", "Si 1.882 -3.244 0.003", "Si -3.751 -0.009 0.003"]}, "run_times": ["r²SCAN relaxation of the perfect crystal, in VASP (2 atoms): 40 s on 16 vCPUs (AMD EPYC).", "r²SCAN relaxation of a fault, with single points of it and of the perfect crystal, in VASP (20 atoms): 206 s on 32 vCPUs (AMD EPYC).", "a search of a guest's sites and forms on the learned potential PET-MAD (240 atoms): 149 s on 16 vCPUs (AMD EPYC).", "r²SCAN runs of the wide cell without a guest, in VASP, 2 runs (240 atoms): 1,154 to 2,368 s each on 32 vCPUs (AMD EPYC).", "r²SCAN relaxation and single point of a guest at one site, in VASP, 6 runs (240 atoms): 5,797 to 7,144 s each on 32 vCPUs (AMD EPYC).", "HSE06 single points on r²SCAN's structures, in VASP, 4 runs (240 atoms): 3,156 to 4,494 s each on 32 vCPUs (AMD EPYC).", "PBEsol search for the perfect crystal's volume, in VASP (2 atoms): 10 s on 16 vCPUs (Intel Xeon).", "PBEsol single points on r²SCAN's structures, in VASP, 4 runs (240 atoms): 427 to 723 s each on 32 vCPUs (AMD EPYC, Intel Xeon)."]}